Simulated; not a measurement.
{"material": "amorphous Si₇₁Mg₂₀Al₉ oxide", "family": "silicate, aluminate and oxynitride glasses", "design": {"Al": 9, "Mg": 20, "Sr": 0, "La": 0, "Y": 0, "Sc": 0, "Ta": 0, "Ti": 0, "nitrogen": 0}, "nominal_atomic_percent": {"Si": 25.77, "Mg": 7.26, "Al": 3.27, "O": 63.7}, "method": "One small cell of this glass, which a learned potential quenched from the melt. r²SCAN in the DFT code relaxed the atoms without spin, in a cell whose volume the potential had set, and HSE06 was run on the result. A gap lies between a cell's highest filled and lowest empty levels at Γ, so tail and defect states count. The formation energy is from the elements' crystals and O₂ and N₂ molecules, with no correction. The quench is many orders of magnitude faster than any real melt's, and the glass has no hydrogen or pores, so a deposited film may be denser or lighter. This composition may crystallise or unmix when it is really melted.", "check_against_measurements": "None of these values has been checked against measurements.", "atoms_in_the_cell": {"Al": 2, "Mg": 6, "O": 51, "Si": 21}, "shows_crystalline_order": false, "formation_energy_ev_per_atom": -2.922, "r2scan_gap_ev": 4.738, "hse06_gap_ev": 5.852, "relaxation": {"converged": true, "steps": 8, "energy_change_ev": -0.092, "largest_force_left_ev_per_angstrom": 0.035}, "structure_from_the_learned_potential": {"cubic_cell_side_angstrom": 10.426, "positions_angstrom": {"Al": [[4.706, 0.185, 4.726], [7.956, 0.885, 9.625]], "Mg": [[8.071, 5.049, 5.847], [2.076, 6.41, 1.827], [2.617, 5.246, 9.712], [0.056, 4.846, 8.465], [5.821, 3.422, 8.352], [10.218, 5.91, 3.562]], "O": [[7.212, 8.542, 7.893], [1.511, 1.292, 7.268], [6.285, 1.534, 9.136], [8.1, 9.406, 5.566], [9.151, 5.084, 10.155], [2.463, 10.104, 1.514], [8.753, 2.413, 10.019], [4.651, 8.539, 1.734], [1.391, 7.296, 6.136], [3.522, 3.98, 3.499], [9.66, 5.76, 6.898], [9.405, 7.309, 4.843], [4.528, 4.678, 9.368], [1.671, 6.457, 3.717], [2.461, 4.998, 5.762], [8.156, 3.764, 1.853], [6.836, 6.99, 5.088], [3.015, 2.136, 1.543], [9.159, 7.844, 0.61], [4.881, 9.925, 8.158], [1.504, 1.276, 9.967], [8.567, 0.286, 8.083], [4.585, 3.549, 5.804], [6.838, 4.179, 10.024], [9.755, 8.449, 7.258], [5.46, 7.929, 9.683], [6.926, 3.627, 6.689], [3.964, 6.902, 4.883], [5.813, 1.315, 5.478], [0.143, 6.09, 1.729], [0.533, 0.586, 4.702], [3.72, 1.841, 8.685], [8.913, 1.829, 3.548], [0.61, 1.557, 2.105], [3.166, 6.987, 0.281], [6.788, 3.375, 4.105], [7.835, 8.393, 2.925], [5.593, 6.153, 1.035], [2.541, 4.635, 1.179], [5.448, 9.077, 4.985], [0.744, 6.346, 9.582], [5.062, 7.463, 7.1], [9.775, 9.838, 2.559], [9.08, 4.48, 4.219], [2.1, 2.572, 5.11], [5.031, 3.667, 1.41], [1.627, 3.63, 8.68], [4.626, 0.401, 3.001], [4.651, 0.265, 0.278], [7.995, 10.17, 0.592], [3.096, 0.161, 5.419]], "Si": [[8.288, 3.775, 0.258], [10.208, 7.206, 6.36], [7.944, 8.149, 4.533], [5.645, 8.486, 8.207], [1.81, 1.069, 5.654], [4.118, 10.081, 1.698], [5.446, 4.73, 0.276], [10.174, 0.823, 3.278], [8.416, 9.392, 7.207], [9.998, 6.45, 0.286], [8.273, 3.317, 3.412], [5.283, 7.598, 5.491], [6.061, 2.883, 5.491], [8.654, 9.086, 1.605], [2.052, 2.055, 8.621], [2.41, 6.488, 5.127], [1.831, 1.142, 1.132], [4.853, 0.753, 9.197], [3.174, 3.744, 5.044], [3.491, 3.604, 1.931], [4.674, 7.427, 0.558]]}}, "structure_relaxed_by_dft": {"cubic_cell_side_angstrom": 10.426, "positions_angstrom": {"Al": [[4.742, 0.197, 4.733], [7.967, 0.877, 9.631]], "Mg": [[8.053, 5.084, 5.836], [2.08, 6.38, 1.829], [2.624, 5.298, 9.68], [0.05, 4.801, 8.489], [5.79, 3.412, 8.37], [10.192, 5.905, 3.559]], "O": [[7.189, 8.524, 7.876], [1.541, 1.31, 7.247], [6.304, 1.54, 9.135], [8.115, 9.398, 5.574], [9.153, 5.064, 10.153], [2.493, 10.107, 1.523], [8.759, 2.415, 10.014], [4.684, 8.569, 1.733], [1.356, 7.272, 6.155], [3.484, 4.083, 3.457], [9.647, 5.723, 6.925], [9.353, 7.254, 4.881], [4.536, 4.704, 9.351], [1.642, 6.483, 3.718], [2.462, 5.013, 5.755], [8.196, 3.75, 1.868], [6.803, 6.971, 5.116], [2.991, 2.136, 1.625], [9.172, 7.829, 0.621], [4.898, 9.943, 8.162], [1.561, 1.293, 9.959], [8.575, 0.266, 8.088], [4.603, 3.586, 5.742], [6.826, 4.175, 10.052], [9.727, 8.41, 7.298], [5.441, 7.916, 9.673], [6.911, 3.653, 6.694], [3.918, 6.971, 4.869], [5.816, 1.327, 5.546], [0.14, 6.041, 1.724], [0.578, 0.587, 4.683], [3.769, 1.885, 8.657], [8.94, 1.815, 3.562], [0.576, 1.498, 2.053], [3.148, 7.021, 0.3], [6.799, 3.33, 4.1], [7.815, 8.351, 2.933], [5.552, 6.155, 1.044], [2.547, 4.634, 1.113], [5.504, 9.08, 4.955], [0.723, 6.327, 9.57], [4.998, 7.49, 7.091], [9.762, 9.798, 2.601], [9.074, 4.461, 4.235], [2.15, 2.567, 5.065], [5.013, 3.646, 1.384], [1.657, 3.639, 8.653], [4.659, 0.427, 3.006], [4.65, 0.302, 0.277], [7.999, 10.154, 0.605], [3.13, 0.155, 5.421]], "Si": [[8.281, 3.77, 0.264], [10.18, 7.173, 6.392], [7.918, 8.143, 4.55], [5.617, 8.491, 8.208], [1.853, 1.075, 5.632], [4.145, 10.109, 1.704], [5.425, 4.738, 0.277], [10.19, 0.801, 3.274], [8.405, 9.373, 7.219], [10.004, 6.431, 0.291], [8.284, 3.292, 3.424], [5.257, 7.626, 5.491], [6.07, 2.886, 5.496], [8.653, 9.068, 1.617], [2.089, 2.065, 8.603], [2.382, 6.504, 5.126], [1.849, 1.131, 1.131], [4.868, 0.771, 9.194], [3.183, 3.774, 5.004], [3.475, 3.62, 1.909], [4.659, 7.447, 0.572]]}}, "run_times": ["a learned potential's quench at 7 K/ps in LAMMPS, 4 melts to a run, 4 runs (397 to 402 atoms): 4,212 to 4,340 s each on 4 vCPUs (AMD EPYC).", "a learned potential's quench of 6 small cells in LAMMPS (80 atoms): 254 s on 4 vCPUs (AMD EPYC).", "r²SCAN relaxation, 6 runs (80 to 82 atoms): 24 to 145 s each on 16 vCPUs (Intel Xeon).", "r²SCAN single point, 6 runs (80 to 82 atoms): 8 to 21 s each on 16 vCPUs (Intel Xeon).", "HSE06 single point, 6 runs (80 to 82 atoms): 18 to 48 s each on 16 vCPUs (Intel Xeon)."]}